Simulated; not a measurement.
{"formula": "BaBi2F12", "space_group": "P-1", "property": "Bader charges", "method": {"name": "r²SCAN+rVV10, with Bader's analysis of the density", "program": "our DFT code", "known_error": "In our tests on over 100 crystals, our DFT code's and VASP's mean charges of an element differed by 0.01 e in the median, and by about 0.3 e at most, in perchlorates, where our DFT code's match a calculation with all the electrons."}, "notes": ["Sites are numbered by element in the order of the structure's list, and are given only where an element's atoms differ by 0.05 e or more.", "A Bader charge is not an oxidation state: in a salt it's usually smaller, and in an alloy it also counts how the atoms share the space.", "Our own script averages the atoms' charges, and gives any maximum of the density on a bond between two like atoms of a non-metal or metalloid to those atoms.", "The values leave out spin–orbit coupling.", "The remaining notes are on the crystal's structure and ground state.", "The gap of a halide in r²SCAN+rVV10 is typically 25 to 35% too narrow, by our tests."], "caution": "The crystal's structure or ground state is in some doubt; see the notes after the results.", "structure": {"cell": {"a": 4.957, "b": 4.97, "c": 9.002, "alpha": 102.12, "beta": 91.42, "gamma": 97.22}, "sites": [["Ba", "1a", 0, 0, 0], ["Bi", "2i", 0.4047, 0.3083, 0.7122], ["F", "2i", 0.1116, 0.4605, 0.8519], ["F", "2i", 0.1667, 0.9466, 0.7056], ["F", "2i", 0.2351, 0.406, 0.5352], ["F", "2i", 0.2933, 0.8642, 0.3908], ["F", "2i", 0.3693, 0.3193, 0.2177], ["F", "2i", 0.4555, 0.7808, 0.0888]], "relaxed_in": "r²SCAN+rVV10", "starting_structure": "a guess, made by putting other elements into another crystal's structure, and relaxing or resizing it with learned potentials"}, "values": {"mean_charges_e": {"Ba": 1.79, "Bi": 3.01, "F": -0.65}, "charges_of_unlike_sites_e": {"F1": -0.7, "F2": -0.65, "F3": -0.58, "F4": -0.61, "F5": -0.66, "F6": -0.7}, "mean_basin_volumes_Å3": {"Ba": 22.9, "Bi": 11.6, "F": 14.1}}, "ground_state": {"method": "r²SCAN+rVV10", "program": "our DFT code", "energy_above_hull_meV_per_atom": 0, "magnetic_order": "none"}, "notes_on_the_results": {"notes": ["The remaining notes are on the crystal's structure and ground state.", "Learned potentials relaxed some other structures of this formula and put them higher, and DFT didn't calculate them, so one may still be lower."]}, "run_times": {"this_property": ["Our DFT code, r²SCAN+rVV10 single point with Bader charges (15 atoms, 192 k-points): 14 s on 16 vCPUs (AMD EPYC)."]}}